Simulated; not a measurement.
{"material": "P6₃mc ZnS(10-10) [4H polytype] on P-4m2 AlInP₂(100) [zincblende (110)]", "family": "junctions of semiconductors and insulators", "design": {"substrate": "AlInP2", "film": "ZnS P6_3mc", "fit": 1}, "method": "One abrupt interface between two stoichiometric slabs in vacuum, at 0 K, with the film strained to the substrate. Indices are on the axes of each space group's standard setting. Each crystal was relaxed beforehand in r²SCAN+rVV10 in VASP. The learned potential PET-MAD ranked its faces and endings, and with D3 chose the arrangement, and but for magnetic metals and some other magnets set the film's thinning and inner displacements and each slab's far face, which DFT holds as they are. r²SCAN+rVV10 in our DFT code (PAW, 480 eV, dipole correction) relaxed up to 6 Å on each side of the interface, and the same atoms of each slab alone, for up to three pairs of endings. The values are those of the pair with the highest work of separation less the cost of its two cuts, which is the potential's less what the bare slabs gain in DFT. Band edges are those of the unstrained bulk crystals in HSE06, plus any spin–orbit shift from r²SCAN in VASP, lined up by the atoms' potentials in each slab's middle, and followed to the interface along any field there.", "check_against_measurements": {"summary": "The valence offsets were compared with published measurements on 103 pairs, whatever face was measured, and the conduction offsets on 40, many of them derived from measured gaps. They were 0.91 and 0.93 eV off (root mean square). Half of the valence offsets were within 0.38 eV, but 19 missed by over 1 eV, and the worst by 3.9 eV. Sorted afterwards, those with a face that is said to be made neutral by a partly filled plane, or with a warning of a field, did no better than predicting no change, and those with a gap of over 6 eV were about 1.2 eV off. The work and the dipole are unchecked. About a fifth of the library was added after this comparison: most of its magnets, ordered alloys and semimetals, every crystal of over 24 atoms, and those with Pr, Nd or a noble gas.", "properties": {"valence offset": {"bar": "missed, with a mean error in a change of 0.92 eV, against a bar of 0.35 and 1.76 for predicting no change", "least_change_taken_as_resolved": "0.95 eV"}, "conduction offset": {"bar": "missed, with a mean error in a change of 0.70 eV, against a bar of 0.35 and 1.42 for predicting no change", "least_change_taken_as_resolved": "0.95 eV"}}}, "warnings": ["Under this face, AlInP₂'s ordered cell has planes with unlike shares of In and Al, where a random alloy's are alike. So its bare levels and the values belong to this ordering and ending, and needn't be the alloy's.", "AlInP₂ is a small ordered cell, which stands for a crystal whose mixed atoms are usually disordered. Its gap and band edges may differ from a random one's by a few tenths of an eV.", "Nothing tests how far the two crystals would react in time, or whether this interface could be grown. Other faces, endings or oxygen contents can give very different values."], "substrate": {"formula": "AlInP2", "space_group": "P-4m2", "lattice_lengths_A": [4.0, 4.0, 5.688], "face": "(100)", "cells_in_the_ending": 1, "outer_planes_before_relaxing": "AlP, InP at 2.0 Å", "on_the_relaxed_bare_face": "each element's outermost atom lies at a depth of 0.0 Å for P, 0.7 Å for Al and 2.1 Å for In", "hse06_gap_eV": 2.19, "r2scan_rvv10_gap_without_spin_orbit_coupling_eV": 1.84, "spin_orbit_coupling_included": true, "bare_ionisation_energy_eV": 5.94, "bare_electron_affinity_eV": 3.76}, "film": {"formula": "ZnS", "space_group": "P6_3mc", "lattice_lengths_A": [3.796, 3.796, 12.425], "face": "(10-10)", "cells_in_the_ending": 1, "outer_planes_before_relaxing": "ZnS, Zn₂S₂ at 1.1 Å, ZnS at 2.2 Å", "on_the_relaxed_bare_face": "each element's outermost atom lies at a depth of 0.0 Å for S and 0.7 Å for Zn", "note": "The lattice lengths are the unstrained crystal's, and the bare levels the strained film's.", "hse06_gap_eV": 3.44, "r2scan_rvv10_gap_without_spin_orbit_coupling_eV": 2.73, "spin_orbit_coupling_included": true, "bare_ionisation_energy_eV": 6.79, "bare_electron_affinity_eV": 3.35}, "fit": "3 cells of ZnS(10-10) on 6 of AlInP₂(100), with [1-210] along [001], in 136.5 Å² and 264 atoms; the film is strained by −0.1% and −3.4% in the plane and +1.4% along its normal", "values": {"valence_offset_eV": -0.44, "conduction_offset_eV": 0.82, "work_of_separation_J_per_m2": 0.6, "shortest_distance_across_A": 2.33, "interface_dipole_eV": 0.41, "alignment": "straddling (type I), with the lower conduction edge in AlInP₂ and the higher valence edge in AlInP₂"}, "standard_errors": {}, "definitions": {"valence_offset_eV": "The film's valence edge less the substrate's.", "conduction_offset_eV": "The film's conduction edge less the substrate's.", "work_of_separation_J_per_m2": "The energy to part the interface into two relaxed slabs, with the film still strained.", "shortest_distance_across_A": "The shortest distance between an atom of the substrate and one of the film.", "interface_dipole_eV": "How far joining raises the film's levels against the substrate's, from where a common vacuum level puts them."}, "search": ["the learned potential PET-MAD, with D3's dispersion, relaxed 32 placings of 2 pairs of endings, and has a work of separation of 0.65 J/m² for this one", "AlInP₂ ends, before relaxing and in one cell of its face, in AlP, InP at 2.0 Å", "ZnS ends, before relaxing and in one cell of its face, in ZnS, Zn₂S₂ at 1.1 Å, ZnS at 2.2 Å", "AlInP₂'s indices are on its ordered cell's axes, and its (100) is the (110) face of its parent zincblende", "this ZnS is the 4H polytype, with four planes of anions to a repeat"], "other_endings": ["in the same DFT with AlInP₂ ending in InP, AlP at 2.0 Å, which ranks 0.08 J/m² behind: valence offset −0.54 eV, conduction offset +0.72 eV, dipole +0.48 eV and work of separation 0.53 J/m², with a bare ionisation energy of 5.78 eV for AlInP₂ and Zn–P nearest across (its joined cell's furthest atom, of Zn, moved 0.71 Å)"], "bonding": "shortest distance across 2.33 Å (S–Al, the film's atom first); contacts within 1.17 times their covalent radii and 0.7 Å of both atoms' shortest: S–Al 2.9 per nm² at 2.33–2.64 Å, Zn–P 3.7 per nm² at 2.34–2.49 Å", "structure": {"cell_A": [[0.0, 11.376, 0.0], [-11.999, 0.0, 0.0], [0.0, 0.0, 53.76]], "symbols": "In P Al P In P Al P In P Al P In P Al P In P Al P In P Al P In P Al P In P Al P In P Al P In P Al P In P Al P In P Al P In P Al P In P Al P In P Al P In P Al P In P Al P In P Al P In P Al P In P Al P In P Al P In P Al P In P Al P In P Al P In P Al P In P Al P In P Al P In P Al P In P Al P In P Al P Zn S Zn Zn S S Zn S Zn S Zn Zn S S Zn S Zn S Zn Zn S S Zn S Zn S Zn Zn S S Zn S Zn S Zn Zn S S Zn S Zn S Zn Zn S S Zn S Zn S Zn Zn S S Zn S Zn S Zn Zn S S Zn S Zn S Zn Zn S S Zn S Zn S Zn Zn S S Zn S Zn S Zn Zn S S Zn S Zn S Zn Zn S S Zn S Zn S Zn Zn S S Zn S Zn S Zn Zn S S Zn S Zn S Zn Zn S S Zn S Zn S Zn Zn S S Zn S Zn S Zn Zn S S Zn S Zn S Zn Zn S S Zn S", "substrate_atoms": 120, "positions_from_the_learned_potential_A": [[-8.01, 10.95, 7.99], [-6.0, 3.94, 7.4], [-6.0, 2.82, 9.49], [-8.0, 1.53, 9.54], [-8.0, 11.36, 11.58], [-6.0, 4.11, 11.53], [-6.0, 2.84, 13.55], [-8.0, 1.55, 13.55], [-8.0, 0.0, 15.55], [-6.0, 4.14, 15.55], [-6.0, 2.84, 17.55], [-8.0, 1.55, 17.55], [-8.0, 0.0, 19.55], [-6.0, 4.14, 19.55], [-6.03, 2.85, 21.6], [-8.0, 1.53, 21.61], [-8.01, 0.11, 23.72], [-6.0, 3.95, 23.79], [-5.9, 2.55, 25.85], [-8.09, 1.57, 26.0], [-8.01, 5.27, 7.99], [-6.0, 9.63, 7.4], [-6.0, 8.51, 9.49], [-8.0, 7.22, 9.54], [-8.0, 5.67, 11.58], [-6.0, 9.79, 11.53], [-6.0, 8.53, 13.55], [-8.0, 7.24, 13.55], [-8.0, 5.69, 15.55], [-6.0, 9.83, 15.55], [-6.0, 8.53, 17.55], [-8.0, 7.24, 17.55], [-8.0, 5.69, 19.55], [-6.0, 9.83, 19.55], [-6.04, 8.58, 21.59], [-7.96, 7.19, 21.66], [-7.85, 5.74, 23.79], [-6.1, 9.86, 23.72], [-6.05, 8.55, 25.74], [-8.13, 7.26, 25.93], [-4.01, 10.95, 7.99], [-2.0, 3.94, 7.4], [-2.0, 2.82, 9.49], [-4.0, 1.53, 9.54], [-4.0, 11.36, 11.58], [-2.0, 4.11, 11.53], [-2.0, 2.84, 13.55], [-4.0, 1.55, 13.55], [-4.0, 0.0, 15.55], [-2.0, 4.14, 15.55], [-2.0, 2.84, 17.55], [-4.0, 1.55, 17.55], [-4.0, 0.0, 19.55], [-2.0, 4.14, 19.55], [-2.02, 2.8, 21.47], [-4.04, 1.53, 21.6], [-4.02, 11.26, 23.52], [-2.05, 4.25, 23.32], [-1.94, 2.99, 25.22], [-3.72, 1.44, 25.53], [-4.01, 5.27, 7.99], [-2.0, 9.63, 7.4], [-2.0, 8.51, 9.49], [-4.0, 7.22, 9.54], [-4.0, 5.67, 11.58], [-2.0, 9.79, 11.53], [-2.0, 8.53, 13.55], [-4.0, 7.24, 13.55], [-4.0, 5.69, 15.55], [-2.0, 9.83, 15.55], [-2.0, 8.53, 17.55], [-4.0, 7.24, 17.55], [-4.0, 5.69, 19.55], [-2.0, 9.83, 19.55], [-2.01, 8.51, 21.51], [-4.05, 7.27, 21.51], [-4.16, 5.63, 23.4], [-2.01, 9.82, 23.49], [-2.12, 8.29, 25.26], [-4.17, 7.19, 25.31], [-0.01, 10.95, 7.99], [-10.0, 3.94, 7.4], [-10.0, 2.82, 9.49], [-0.0, 1.53, 9.54], [-12.0, 11.36, 11.58], [-10.0, 4.11, 11.53], [-10.0, 2.84, 13.55], [0.0, 1.55, 13.55], [0.0, 0.0, 15.55], [-10.0, 4.14, 15.55], [-10.0, 2.84, 17.55], [0.0, 1.55, 17.55], [0.0, 0.0, 19.55], [-10.0, 4.14, 19.55], [-9.96, 2.84, 21.49], [-11.98, 1.58, 21.51], [-0.06, 11.36, 23.43], [-9.88, 4.26, 23.41], [-9.88, 2.62, 24.98], [-11.96, 1.66, 25.31], [-0.01, 5.27, 7.99], [-10.0, 9.63, 7.4], [-10.0, 8.51, 9.49], [-0.0, 7.22, 9.54], [-12.0, 5.67, 11.58], [-10.0, 9.79, 11.53], [-10.0, 8.53, 13.55], [0.0, 7.24, 13.55], [0.0, 5.69, 15.55], [-10.0, 9.83, 15.55], [-10.0, 8.53, 17.55], [0.0, 7.24, 17.55], [0.0, 5.69, 19.55], [-10.0, 9.83, 19.55], [-9.94, 8.52, 21.51], [-11.97, 7.28, 21.51], [-11.98, 5.63, 23.38], [-9.98, 9.93, 23.46], [-10.06, 8.24, 25.01], [-0.03, 7.15, 25.4], [-6.56, 10.08, 45.64], [-8.58, 10.08, 46.36], [-9.34, 0.6, 45.26], [-3.28, 0.6, 44.45], [-11.6, 0.6, 45.13], [-5.43, 0.6, 45.06], [-11.91, 2.49, 43.95], [-2.35, 2.5, 43.8], [-6.25, 0.6, 42.77], [-8.51, 0.6, 42.92], [-9.12, 10.08, 41.71], [-3.15, 10.07, 41.61], [-11.42, 10.09, 41.67], [-5.44, 10.08, 41.71], [-0.12, 0.61, 40.57], [-2.41, 0.59, 40.56], [-6.11, 10.09, 39.48], [-8.41, 10.07, 39.48], [-9.11, 0.59, 38.36], [-3.11, 0.59, 38.35], [-11.41, 0.61, 38.36], [-5.41, 0.61, 38.35], [-0.12, 2.5, 37.23], [-2.41, 2.49, 37.23], [-6.11, 0.61, 36.14], [-8.41, 0.59, 36.15], [-9.11, 10.07, 35.02], [-3.11, 10.07, 35.02], [-11.41, 10.09, 35.02], [-5.41, 10.09, 35.02], [-0.12, 0.61, 33.9], [-2.41, 0.59, 33.89], [-6.11, 10.09, 32.81], [-8.41, 10.07, 32.81], [-9.13, 0.6, 31.78], [-3.17, 0.63, 31.73], [-11.42, 0.54, 31.69], [-5.45, 0.6, 31.54], [-0.12, 2.5, 30.74], [-2.42, 2.54, 30.63], [-6.1, 0.55, 29.25], [-8.37, 0.62, 29.56], [-9.24, 10.07, 28.9], [-3.46, 10.06, 28.44], [-11.4, 10.11, 28.27], [-5.68, 9.87, 27.88], [-0.26, 0.67, 27.33], [-2.74, 0.64, 27.33], [-6.56, 2.5, 45.64], [-8.58, 2.49, 46.36], [-9.34, 4.39, 45.26], [-3.28, 4.39, 44.45], [-11.6, 4.39, 45.13], [-5.43, 4.39, 45.06], [-11.91, 6.29, 43.95], [-2.35, 6.29, 43.8], [-6.25, 4.39, 42.77], [-8.51, 4.39, 42.92], [-9.12, 2.5, 41.71], [-3.15, 2.49, 41.61], [-11.42, 2.5, 41.67], [-5.44, 2.5, 41.71], [-0.12, 4.4, 40.57], [-2.41, 4.39, 40.56], [-6.11, 2.51, 39.48], [-8.41, 2.49, 39.48], [-9.11, 4.38, 38.36], [-3.11, 4.38, 38.35], [-11.41, 4.4, 38.36], [-5.41, 4.4, 38.35], [-0.12, 6.3, 37.23], [-2.41, 6.28, 37.23], [-6.11, 4.4, 36.14], [-8.41, 4.39, 36.15], [-9.11, 2.49, 35.02], [-3.11, 2.49, 35.02], [-11.41, 2.5, 35.02], [-5.41, 2.51, 35.02], [-0.12, 4.4, 33.9], [-2.41, 4.39, 33.89], [-6.11, 2.51, 32.81], [-8.41, 2.49, 32.81], [-9.07, 4.39, 31.61], [-3.09, 4.53, 31.69], [-11.37, 4.39, 31.75], [-5.4, 4.39, 31.72], [-0.2, 6.29, 30.77], [-2.43, 6.29, 30.41], [-6.13, 4.42, 29.56], [-8.42, 4.32, 29.32], [-9.03, 2.36, 28.18], [-3.2, 2.63, 28.52], [-11.36, 2.44, 28.55], [-5.49, 2.6, 28.2], [-0.18, 4.46, 27.96], [-2.27, 4.3, 27.14], [-6.56, 6.29, 45.64], [-8.58, 6.28, 46.36], [-9.34, 8.18, 45.26], [-3.28, 8.18, 44.45], [-11.6, 8.18, 45.13], [-5.43, 8.18, 45.06], [-11.91, 10.08, 43.95], [-2.35, 10.08, 43.8], [-6.25, 8.19, 42.77], [-8.51, 8.18, 42.92], [-9.12, 6.29, 41.71], [-3.15, 6.28, 41.61], [-11.42, 6.29, 41.67], [-5.44, 6.29, 41.71], [-0.12, 8.19, 40.57], [-2.41, 8.18, 40.56], [-6.11, 6.3, 39.48], [-8.41, 6.28, 39.48], [-9.11, 8.17, 38.36], [-3.11, 8.18, 38.35], [-11.41, 8.19, 38.36], [-5.41, 8.19, 38.35], [-0.12, 10.09, 37.23], [-2.41, 10.07, 37.23], [-6.11, 8.19, 36.14], [-8.41, 8.18, 36.15], [-9.11, 6.28, 35.02], [-3.11, 6.28, 35.02], [-11.41, 6.3, 35.02], [-5.41, 6.3, 35.02], [-0.12, 8.19, 33.9], [-2.41, 8.18, 33.89], [-6.11, 6.3, 32.81], [-8.41, 6.28, 32.81], [-9.14, 8.16, 31.75], [-3.08, 8.1, 31.67], [-11.43, 8.25, 31.69], [-5.39, 8.21, 31.67], [-0.22, 10.08, 30.53], [-2.53, 10.13, 30.55], [-6.06, 8.13, 29.48], [-8.39, 8.14, 29.54], [-8.74, 6.31, 28.08], [-3.55, 6.34, 27.38], [-11.09, 6.23, 28.69], [-5.58, 6.22, 28.35], [-11.99, 7.96, 27.61], [-2.24, 8.34, 27.58]], "relaxed_positions_A": [[-8.01, 10.95, 7.99], [-6.0, 3.94, 7.4], [-6.0, 2.82, 9.49], [-8.0, 1.53, 9.54], [-8.0, 11.36, 11.58], [-6.0, 4.11, 11.53], [-6.0, 2.84, 13.55], [-8.0, 1.55, 13.55], [-8.0, 0.0, 15.55], [-6.0, 4.14, 15.55], [-6.0, 2.84, 17.55], [-8.0, 1.55, 17.55], [-8.0, 0.0, 19.55], [-6.0, 4.14, 19.55], [-6.04, 2.87, 21.6], [-8.0, 1.51, 21.63], [-7.96, 0.09, 23.79], [-6.08, 4.07, 23.72], [-5.93, 2.58, 25.66], [-8.12, 1.68, 25.98], [-8.01, 5.27, 7.99], [-6.0, 9.63, 7.4], [-6.0, 8.51, 9.49], [-8.0, 7.22, 9.54], [-8.0, 5.67, 11.58], [-6.0, 9.79, 11.53], [-6.0, 8.53, 13.55], [-8.0, 7.24, 13.55], [-8.0, 5.69, 15.55], [-6.0, 9.83, 15.55], [-6.0, 8.53, 17.55], [-8.0, 7.24, 17.55], [-8.0, 5.69, 19.55], [-6.0, 9.83, 19.55], [-6.05, 8.57, 21.61], [-8.0, 7.22, 21.63], [-7.91, 5.81, 23.78], [-6.06, 9.8, 23.73], [-5.94, 8.54, 25.82], [-8.07, 7.26, 26.0], [-4.01, 10.95, 7.99], [-2.0, 3.94, 7.4], [-2.0, 2.82, 9.49], [-4.0, 1.53, 9.54], [-4.0, 11.36, 11.58], [-2.0, 4.11, 11.53], [-2.0, 2.84, 13.55], [-4.0, 1.55, 13.55], [-4.0, 0.0, 15.55], [-2.0, 4.14, 15.55], [-2.0, 2.84, 17.55], [-4.0, 1.55, 17.55], [-4.0, 0.0, 19.55], [-2.0, 4.14, 19.55], [-2.03, 2.81, 21.5], [-4.05, 1.56, 21.51], [-4.07, 11.38, 23.5], [-2.07, 4.12, 23.45], [-2.16, 2.71, 25.35], [-4.04, 1.33, 25.54], [-4.01, 5.27, 7.99], [-2.0, 9.63, 7.4], [-2.0, 8.51, 9.49], [-4.0, 7.22, 9.54], [-4.0, 5.67, 11.58], [-2.0, 9.79, 11.53], [-2.0, 8.53, 13.55], [-4.0, 7.24, 13.55], [-4.0, 5.69, 15.55], [-2.0, 9.83, 15.55], [-2.0, 8.53, 17.55], [-4.0, 7.24, 17.55], [-4.0, 5.69, 19.55], [-2.0, 9.83, 19.55], [-2.02, 8.52, 21.55], [-4.05, 7.26, 21.52], [-4.12, 5.61, 23.43], [-2.06, 9.84, 23.52], [-2.08, 8.33, 25.34], [-4.1, 7.15, 25.35], [-0.01, 10.95, 7.99], [-10.0, 3.94, 7.4], [-10.0, 2.82, 9.49], [-0.0, 1.53, 9.54], [-12.0, 11.36, 11.58], [-10.0, 4.11, 11.53], [-10.0, 2.84, 13.55], [0.0, 1.55, 13.55], [0.0, 0.0, 15.55], [-10.0, 4.14, 15.55], [-10.0, 2.84, 17.55], [0.0, 1.55, 17.55], [0.0, 0.0, 19.55], [-10.0, 4.14, 19.55], [-9.97, 2.83, 21.51], [-11.99, 1.56, 21.53], [-0.08, 11.35, 23.51], [-9.93, 4.27, 23.42], [-10.0, 2.63, 25.01], [-12.01, 1.58, 25.44], [-0.01, 5.27, 7.99], [-10.0, 9.63, 7.4], [-10.0, 8.51, 9.49], [-0.0, 7.22, 9.54], [-12.0, 5.67, 11.58], [-10.0, 9.79, 11.53], [-10.0, 8.53, 13.55], [0.0, 7.24, 13.55], [0.0, 5.69, 15.55], [-10.0, 9.83, 15.55], [-10.0, 8.53, 17.55], [0.0, 7.24, 17.55], [0.0, 5.69, 19.55], [-10.0, 9.83, 19.55], [-9.98, 8.54, 21.53], [-12.0, 7.25, 21.54], [-12.06, 5.6, 23.46], [-9.96, 9.94, 23.48], [-9.98, 8.28, 25.07], [0.03, 7.21, 25.39], [-6.37, 9.92, 45.73], [-8.4, 9.92, 46.44], [-9.16, 0.44, 45.35], [-3.1, 0.44, 44.54], [-11.42, 0.44, 45.22], [-5.24, 0.44, 45.15], [-11.73, 2.34, 44.04], [-2.16, 2.34, 43.89], [-6.06, 0.45, 42.85], [-8.33, 0.44, 43.0], [-8.94, 9.92, 41.8], [-2.97, 9.92, 41.69], [-11.24, 9.93, 41.76], [-5.26, 9.93, 41.8], [0.07, 0.45, 40.66], [-2.23, 0.44, 40.65], [-5.93, 9.93, 39.56], [-8.23, 9.92, 39.57], [-8.93, 0.43, 38.45], [-2.93, 0.43, 38.44], [-11.23, 0.45, 38.45], [-5.23, 0.45, 38.44], [0.07, 2.35, 37.32], [-2.23, 2.33, 37.31], [-5.93, 0.45, 36.23], [-8.23, 0.44, 36.24], [-8.93, 9.91, 35.11], [-2.93, 9.91, 35.11], [-11.23, 9.93, 35.11], [-5.23, 9.93, 35.11], [0.07, 0.45, 33.99], [-2.23, 0.44, 33.98], [-5.93, 9.93, 32.9], [-8.23, 9.92, 32.9], [-8.95, 0.45, 31.84], [-2.97, 0.47, 31.79], [-11.24, 0.39, 31.77], [-5.26, 0.44, 31.63], [0.03, 2.34, 30.8], [-2.26, 2.41, 30.74], [-5.89, 0.47, 29.31], [-8.17, 0.46, 29.63], [-8.98, 9.88, 28.97], [-3.21, 9.97, 28.59], [-11.11, 9.89, 28.32], [-5.47, 9.76, 27.97], [0.01, 0.51, 27.52], [-2.19, 0.4, 27.8], [-6.37, 2.34, 45.73], [-8.4, 2.33, 46.44], [-9.16, 4.23, 45.35], [-3.1, 4.23, 44.54], [-11.42, 4.23, 45.22], [-5.24, 4.24, 45.15], [-11.73, 6.13, 44.04], [-2.16, 6.13, 43.89], [-6.06, 4.24, 42.85], [-8.33, 4.23, 43.0], [-8.94, 2.34, 41.8], [-2.97, 2.33, 41.69], [-11.24, 2.35, 41.76], [-5.26, 2.34, 41.8], [0.07, 4.24, 40.66], [-2.23, 4.23, 40.65], [-5.93, 2.35, 39.56], [-8.23, 2.33, 39.57], [-8.93, 4.23, 38.45], [-2.93, 4.23, 38.44], [-11.23, 4.24, 38.45], [-5.23, 4.25, 38.44], [0.07, 6.14, 37.32], [-2.23, 6.13, 37.31], [-5.93, 4.25, 36.23], [-8.23, 4.23, 36.24], [-8.93, 2.33, 35.11], [-2.93, 2.33, 35.11], [-11.23, 2.35, 35.11], [-5.23, 2.35, 35.11], [0.07, 4.24, 33.99], [-2.23, 4.23, 33.98], [-5.93, 2.35, 32.9], [-8.23, 2.33, 32.9], [-8.89, 4.24, 31.68], [-2.92, 4.36, 31.78], [-11.18, 4.23, 31.84], [-5.22, 4.24, 31.81], [-0.01, 6.13, 30.83], [-2.25, 6.12, 30.51], [-5.91, 4.23, 29.63], [-8.21, 4.21, 29.41], [-8.82, 2.24, 28.3], [-3.05, 2.34, 28.56], [-11.11, 2.35, 28.64], [-5.34, 2.47, 28.23], [-0.1, 4.28, 28.0], [-2.2, 4.15, 27.21], [-6.37, 6.13, 45.73], [-8.4, 6.13, 46.44], [-9.16, 8.02, 45.35], [-3.1, 8.03, 44.54], [-11.42, 8.02, 45.22], [-5.24, 8.03, 45.15], [-11.73, 9.92, 44.04], [-2.16, 9.92, 43.89], [-6.06, 8.03, 42.85], [-8.33, 8.03, 43.0], [-8.94, 6.13, 41.8], [-2.97, 6.13, 41.69], [-11.24, 6.14, 41.76], [-5.26, 6.13, 41.8], [0.07, 8.04, 40.66], [-2.23, 8.02, 40.65], [-5.93, 6.14, 39.56], [-8.23, 6.12, 39.57], [-8.93, 8.02, 38.45], [-2.93, 8.02, 38.44], [-11.23, 8.04, 38.45], [-5.23, 8.04, 38.44], [0.07, 9.93, 37.32], [-2.23, 9.92, 37.31], [-5.93, 8.04, 36.23], [-8.23, 8.02, 36.24], [-8.93, 6.12, 35.11], [-2.93, 6.12, 35.11], [-11.23, 6.14, 35.11], [-5.23, 6.14, 35.11], [0.07, 8.04, 33.99], [-2.23, 8.02, 33.98], [-5.93, 6.14, 32.9], [-8.23, 6.12, 32.9], [-8.96, 8.0, 31.84], [-2.9, 7.91, 31.76], [-11.25, 8.09, 31.77], [-5.21, 8.05, 31.77], [-0.04, 9.93, 30.56], [-2.32, 9.9, 30.75], [-5.82, 8.0, 29.54], [-8.16, 7.95, 29.66], [-8.59, 6.2, 28.16], [-3.44, 6.18, 27.38], [-10.95, 6.05, 28.71], [-5.43, 6.08, 28.42], [-11.91, 7.78, 27.69], [-2.15, 8.17, 27.67]], "largest_force_eV_per_A": 0.065}, "run_times": ["structure search with the learned potential PET-MAD and D3 (264 atoms): 802 s on 16 vCPUs (AMD EPYC).", "r²SCAN+rVV10 potentials and edges of a bulk crystal in our DFT code, 2 runs (4 to 8 atoms): 5 to 7 s each on 16 vCPUs (AMD EPYC).", "HSE06 band edges of a bulk crystal in our DFT code, 2 runs (4 to 8 atoms): 7 to 20 s each on 16 vCPUs (AMD EPYC, Intel Xeon).", "r²SCAN+rVV10 relaxation of a slab in our DFT code, 6 runs (120 to 264 atoms): 113 to 3,757 s each on 16 vCPUs (AMD EPYC, Intel Xeon).", "r²SCAN+rVV10 single point of a slab in our DFT code, 5 runs (120 to 264 atoms): 39 to 286 s each on 16 vCPUs (AMD EPYC, Intel Xeon)."]}